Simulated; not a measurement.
{"material": "Cmc2₁ Bi₂SiO₅(110) on P-4m2 Ga₂AsP(112) [zincblende (110)]", "family": "junctions of semiconductors and insulators", "design": {"substrate": "Ga2AsP", "film": "Bi2SiO5", "fit": 1}, "method": "One abrupt interface between two stoichiometric slabs in vacuum, at 0 K, with the film strained to the substrate. Indices are on the axes of each space group's standard setting. Each crystal was relaxed beforehand in r²SCAN+rVV10 in VASP. The learned potential PET-MAD ranked its faces and endings, and with D3 chose the arrangement, and but for magnetic metals and some other magnets set the film's thinning and inner displacements and each slab's far face, which DFT holds as they are. r²SCAN+rVV10 in our DFT code (PAW, 480 eV, dipole correction) relaxed up to 6 Å on each side of the interface, and the same atoms of each slab alone, for up to three pairs of endings. The values are those of the pair with the highest work of separation less the cost of its two cuts, which is the potential's less what the bare slabs gain in DFT. Band edges are those of the unstrained bulk crystals in HSE06, plus any spin–orbit shift, lined up by the atoms' potentials in each slab's middle, and followed to the interface along any field there. The spin–orbit shifts of Bi₂SiO₅ are HSE06's own, on that build. They're how far the whole zone's edges move, against the mean potential, when the coupling is turned on. The spin–orbit shifts of Ga₂AsP are from r²SCAN in VASP.", "check_against_measurements": {"summary": "The valence offsets were compared with published measurements on 103 pairs, whatever face was measured, and the conduction offsets on 40, many of them derived from measured gaps. They were 0.91 and 0.93 eV off (root mean square). Half of the valence offsets were within 0.38 eV, but 19 missed by over 1 eV, and the worst by 3.9 eV. Sorted afterwards, those with a face that is said to be made neutral by a partly filled plane, or with a warning of a field, did no better than predicting no change, and those with a gap of over 6 eV were about 1.2 eV off. The work and the dipole are unchecked. About a fifth of the library was added after this comparison: most of its magnets, ordered alloys and semimetals, every crystal of over 24 atoms, and those with Pr, Nd or a noble gas.", "properties": {"valence offset": {"bar": "missed, with a mean error in a change of 0.92 eV, against a bar of 0.35 and 1.76 for predicting no change", "least_change_taken_as_resolved": "0.95 eV"}, "conduction offset": {"bar": "missed, with a mean error in a change of 0.70 eV, against a bar of 0.35 and 1.42 for predicting no change", "least_change_taken_as_resolved": "0.95 eV"}}}, "known_limit": "Our DFT code often warns that a k-mesh, which is shifted off Γ, lacks the crystal's symmetry. For 107 bulk crystals with that warning, the HSE06 gaps were within 0.1 eV of VASP's. Its effect on the slabs is untested.", "warnings": ["Ga₂AsP is a small ordered cell, which stands for a crystal whose mixed atoms are usually disordered. Its gap and band edges may differ from a random one's by a few tenths of an eV.", "Nothing tests how far the two crystals would react in time, or whether this interface could be grown. Other faces, endings or oxygen contents can give very different values."], "caution": "Some of these results are doubtful; see the notes after them.", "substrate": {"formula": "Ga2AsP", "space_group": "P-4m2", "lattice_lengths_A": [3.912, 3.912, 5.561], "face": "(112)", "cells_in_the_ending": 1, "outer_planes_before_relaxing": "Ga₂AsP, Ga₂AsP at 2.0 Å", "on_the_relaxed_bare_face": "each element's outermost atom lies at a depth of 0.0 Å for As, 0.1 Å for P and 0.7 Å for Ga", "hse06_gap_eV": 1.76, "r2scan_rvv10_gap_without_spin_orbit_coupling_eV": 1.45, "spin_orbit_coupling_included": true, "bare_ionisation_energy_eV": 5.39, "bare_electron_affinity_eV": 3.63}, "film": {"formula": "Bi2SiO5", "space_group": "Cmc2_1", "lattice_lengths_A": [15.134, 5.467, 5.31], "face": "(110)", "cells_in_the_ending": 1, "outer_planes_before_relaxing": "BiO, O₃ at 1.0 Å, Si at 1.4 Å, Bi at 1.7 Å", "on_the_relaxed_bare_face": "each element's outermost atom lies at a depth of 0.0 Å for Bi, 0.5 Å for O and 1.8 Å for Si", "note": "The lattice lengths are the unstrained crystal's, and the bare levels the strained film's.", "hse06_gap_eV": 3.65, "r2scan_rvv10_gap_without_spin_orbit_coupling_eV": 3.26, "spin_orbit_coupling_included": true, "bare_ionisation_energy_eV": 6.07, "bare_electron_affinity_eV": 2.43}, "fit": "1 cell of Bi₂SiO₅(110) on 1 of Ga₂AsP(112), with [001] along [1-10], in 43.4 Å² and 112 atoms; the film is strained by +4.2% and −2.5% in the plane and +0.1% along its normal", "values": {"valence_offset_eV": -2.59, "conduction_offset_eV": -0.7, "work_of_separation_J_per_m2": 1.22, "shortest_distance_across_A": 1.91, "interface_dipole_eV": -1.91, "alignment": "staggered (type II), with the lower conduction edge in Bi₂SiO₅ and the higher valence edge in Ga₂AsP"}, "standard_errors": {}, "definitions": {"valence_offset_eV": "The film's valence edge less the substrate's.", "conduction_offset_eV": "The film's conduction edge less the substrate's.", "work_of_separation_J_per_m2": "The energy to part the interface into two relaxed slabs, with the film still strained.", "shortest_distance_across_A": "The shortest distance between an atom of the substrate and one of the film.", "interface_dipole_eV": "How far joining raises the film's levels against the substrate's, from where a common vacuum level puts them."}, "search": ["the learned potential PET-MAD, with D3's dispersion, relaxed 32 placings, and has a work of separation of 1.21 J/m² for this one", "Ga₂AsP ends, before relaxing and in one cell of its face, in Ga₂AsP, Ga₂AsP at 2.0 Å", "Bi₂SiO₅ ends, before relaxing and in one cell of its face, in BiO, O₃ at 1.0 Å, Si at 1.4 Å, Bi at 1.7 Å", "Ga₂AsP's indices are on its ordered cell's axes, and its (112) is the (110) face of its parent zincblende"], "other_endings": [], "bonding": "shortest distance across 1.91 Å (O–Ga, the film's atom first); contacts within 1.17 times their covalent radii and 0.7 Å of both atoms' shortest: O–Ga 4.6 per nm² at 1.91–1.94 Å, Bi–P 2.3 per nm² at 2.59 Å", "structure": {"cell_A": [[5.533, 0.0, 0.0], [0.0, 7.845, 0.0], [0.0, 0.0, 57.6]], "symbols": "Ga As P Ga Ga As P Ga Ga As P Ga Ga As P Ga Ga As P Ga Ga As P Ga Ga As P Ga Ga As P Ga Ga As P Ga Ga As P Ga Ga As P Ga Ga As P Ga Bi O O O O Si Bi O O Bi Si O O O O Bi Bi O O O O Si Bi O O Bi Si O O O O Bi Bi O O O O Si Bi O O Bi Si O O O O Bi Bi O O O O Si Bi O O Bi Si O O O O Bi", "substrate_atoms": 48, "positions_from_the_learned_potential_A": [[1.82, 3.82, 7.72], [2.96, 5.83, 7.05], [2.92, 1.84, 7.17], [1.74, 7.78, 7.76], [4.16, 1.84, 9.19], [5.53, 3.85, 9.28], [5.53, 7.76, 9.32], [4.13, 5.85, 9.23], [1.41, 7.74, 11.24], [2.8, 1.89, 11.23], [2.79, 5.8, 11.23], [1.39, 3.88, 11.28], [4.15, 5.77, 13.17], [0.0, 7.76, 13.2], [5.53, 3.84, 13.2], [4.15, 1.92, 13.24], [1.38, 3.82, 15.13], [2.77, 5.81, 15.17], [2.77, 1.89, 15.17], [1.38, 7.81, 15.2], [4.15, 1.87, 17.09], [5.53, 3.86, 17.13], [0.0, 7.78, 17.13], [4.15, 5.86, 17.16], [1.38, 7.76, 19.05], [2.77, 1.91, 19.09], [2.77, 5.83, 19.09], [1.38, 3.91, 19.12], [4.15, 5.81, 21.01], [0.0, 7.8, 21.05], [5.53, 3.88, 21.05], [4.15, 1.96, 21.08], [1.38, 3.86, 22.98], [2.77, 5.85, 23.01], [2.77, 1.93, 23.01], [1.38, 0.0, 23.04], [4.11, 1.88, 24.99], [5.51, 3.87, 24.91], [0.0, 7.83, 24.97], [4.17, 5.91, 25.0], [1.3, 7.73, 26.96], [2.73, 1.89, 27.02], [2.78, 5.9, 26.9], [1.45, 3.96, 26.81], [4.05, 5.91, 28.94], [0.18, 7.7, 29.11], [5.45, 4.01, 28.55], [4.45, 1.88, 28.81], [4.91, 5.25, 50.55], [1.01, 6.54, 50.05], [0.5, 3.64, 50.03], [3.75, 4.5, 48.98], [1.13, 1.24, 48.94], [1.23, 7.51, 48.77], [4.77, 2.42, 48.78], [2.75, 7.21, 48.14], [0.0, 7.0, 47.75], [1.96, 4.59, 47.46], [4.04, 7.01, 47.08], [3.72, 5.59, 46.41], [0.18, 3.07, 46.99], [2.98, 2.91, 46.75], [3.99, 0.36, 46.01], [1.77, 1.23, 45.83], [4.53, 3.67, 45.25], [1.26, 4.79, 45.13], [0.21, 2.01, 44.34], [2.97, 1.95, 44.2], [1.27, 7.35, 44.14], [1.38, 5.78, 43.86], [4.51, 0.43, 43.57], [2.83, 5.5, 43.08], [0.06, 5.42, 42.87], [1.74, 2.64, 42.38], [4.15, 5.14, 42.09], [4.04, 3.57, 41.81], [0.2, 1.12, 41.76], [2.98, 1.06, 41.62], [4.03, 6.12, 40.83], [1.74, 7.22, 40.66], [4.5, 1.88, 40.15], [1.26, 2.98, 39.98], [0.21, 0.2, 39.19], [2.97, 0.14, 39.05], [1.27, 5.54, 38.99], [1.38, 3.97, 38.71], [4.51, 6.46, 38.42], [2.83, 3.69, 37.93], [0.06, 3.61, 37.72], [1.74, 0.83, 37.23], [4.15, 3.33, 36.94], [4.04, 1.76, 36.67], [0.2, 7.15, 36.61], [2.98, 7.09, 36.47], [4.02, 4.31, 35.67], [1.72, 5.44, 35.53], [4.51, 0.05, 35.0], [1.23, 0.94, 34.76], [0.13, 6.2, 34.11], [2.83, 6.0, 33.74], [1.05, 3.57, 34.18], [1.3, 2.08, 33.65], [4.61, 4.55, 33.39], [2.78, 2.0, 32.9], [0.02, 1.84, 32.59], [1.82, 6.82, 31.96], [4.06, 1.42, 31.95], [3.95, 7.69, 31.87], [0.52, 5.05, 31.71], [2.85, 5.49, 30.39], [3.89, 2.26, 30.58], [1.59, 3.69, 30.52]], "relaxed_positions_A": [[1.82, 3.82, 7.72], [2.96, 5.83, 7.05], [2.92, 1.84, 7.17], [1.74, 7.78, 7.76], [4.16, 1.84, 9.19], [5.53, 3.85, 9.28], [5.53, 7.76, 9.32], [4.13, 5.85, 9.23], [1.41, 7.74, 11.24], [2.8, 1.89, 11.23], [2.79, 5.8, 11.23], [1.39, 3.88, 11.28], [4.15, 5.77, 13.17], [0.0, 7.76, 13.2], [5.53, 3.84, 13.2], [4.15, 1.92, 13.24], [1.38, 3.82, 15.13], [2.77, 5.81, 15.17], [2.77, 1.89, 15.17], [1.38, 7.81, 15.2], [4.15, 1.87, 17.09], [5.53, 3.86, 17.13], [0.0, 7.78, 17.13], [4.15, 5.86, 17.16], [1.38, 7.76, 19.05], [2.77, 1.91, 19.09], [2.77, 5.83, 19.09], [1.38, 3.91, 19.12], [4.15, 5.81, 21.01], [0.0, 7.8, 21.05], [5.53, 3.88, 21.05], [4.15, 1.96, 21.08], [1.38, 3.86, 22.98], [2.77, 5.85, 23.01], [2.77, 1.93, 23.01], [1.38, 0.0, 23.04], [4.11, 1.87, 24.98], [5.51, 3.87, 24.92], [0.01, 7.83, 24.98], [4.17, 5.91, 25.01], [1.3, 7.73, 26.96], [2.74, 1.89, 27.03], [2.79, 5.91, 26.93], [1.47, 3.97, 26.81], [4.05, 5.91, 28.98], [0.18, 7.7, 29.13], [5.45, 4.01, 28.56], [4.45, 1.88, 28.82], [4.86, 5.23, 50.53], [0.97, 6.53, 50.03], [0.46, 3.62, 50.01], [3.7, 4.49, 48.96], [1.08, 1.23, 48.92], [1.18, 7.5, 48.75], [4.72, 2.41, 48.76], [2.7, 7.2, 48.12], [-0.05, 6.99, 47.73], [1.92, 4.58, 47.44], [3.99, 6.99, 47.06], [3.67, 5.57, 46.39], [0.13, 3.06, 46.97], [2.94, 2.9, 46.73], [3.94, 0.35, 45.99], [1.72, 1.22, 45.81], [4.48, 3.66, 45.23], [1.22, 4.78, 45.11], [0.17, 2.0, 44.32], [2.92, 1.94, 44.18], [1.22, 7.34, 44.12], [1.33, 5.76, 43.84], [4.46, 0.42, 43.55], [2.78, 5.49, 43.06], [0.01, 5.41, 42.85], [1.69, 2.63, 42.36], [4.1, 5.13, 42.07], [3.99, 3.56, 41.8], [0.16, 1.11, 41.74], [2.93, 1.05, 41.6], [3.98, 6.11, 40.81], [1.69, 7.21, 40.64], [4.46, 1.87, 40.13], [1.22, 2.97, 39.96], [0.17, 0.19, 39.17], [2.92, 0.13, 39.03], [1.22, 5.52, 38.97], [1.33, 3.95, 38.69], [4.46, 6.45, 38.4], [2.78, 3.68, 37.91], [0.01, 3.6, 37.7], [1.69, 0.82, 37.21], [4.1, 3.32, 36.92], [3.99, 1.75, 36.65], [0.16, 7.14, 36.59], [2.93, 7.08, 36.45], [3.98, 4.31, 35.66], [1.68, 5.42, 35.49], [4.46, 0.04, 34.98], [1.18, 0.98, 34.79], [0.09, 6.2, 34.1], [2.8, 6.03, 33.74], [1.03, 3.59, 34.11], [1.27, 2.08, 33.64], [4.56, 4.57, 33.34], [2.75, 1.96, 32.9], [-0.02, 1.82, 32.59], [1.77, 6.86, 31.93], [4.02, 1.41, 31.94], [3.92, 7.68, 31.85], [0.45, 5.09, 31.68], [2.83, 5.49, 30.43], [3.85, 2.27, 30.58], [1.56, 3.71, 30.55]], "largest_force_eV_per_A": 0.044}, "notes_on_the_results": {"warnings": ["The comparison with measurements had no search of the whole zone, and took every spin–orbit shift from r²SCAN, so it doesn't test how the edges of Bi₂SiO₅ are found here."]}, "run_times": ["structure search with the learned potential PET-MAD and D3 (112 atoms): 453 s on 16 vCPUs (AMD EPYC).", "r²SCAN+rVV10 potentials and edges of a bulk crystal in our DFT code, 2 runs (4 to 16 atoms): 6 to 7 s each on 16 vCPUs (AMD EPYC, Intel Xeon).", "HSE06 band edges of a bulk crystal in our DFT code, 2 runs (4 to 16 atoms): 6 to 21 s each on 16 vCPUs (AMD EPYC).", "r²SCAN+rVV10 relaxation of a slab in our DFT code, 3 runs (48 to 112 atoms): 41 to 448 s each on 16 vCPUs (AMD EPYC, Intel Xeon).", "r²SCAN+rVV10 single point of a slab in our DFT code, 3 runs (48 to 112 atoms): 30 to 154 s each on 16 vCPUs (AMD EPYC, Intel Xeon).", "HSE06 band edges of Ga₂AsP, at listed points and over the zone, in our DFT code (4 atoms): 11 s on 16 vCPUs (Intel Xeon).", "HSE06 band edges of Bi₂SiO₅, at listed points and over the zone, in our DFT code (16 atoms): 19 s on 16 vCPUs (AMD EPYC).", "HSE06 band edges of Bi₂SiO₅ over the zone, without and with spin–orbit coupling, each started from r²SCAN, in our DFT code (16 atoms): 125 s on 16 vCPUs (Intel Xeon)."]}